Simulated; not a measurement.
{"formula": "GdNi2SiH", "space_group": "Cmcm", "property": "orbital make-up of the electronic states", "method": {"name": "r²SCAN, with Löwdin's projections of the states", "program": "our DFT code", "known_error": "In our tests on 61 crystals, our DFT code and VASP agreed within 0.05 eV on a centre and 1 point on a share nine times in ten, but another choice of orbitals often changes a share by 10 to 60% of itself, and typically moves a centre by 0.1 eV, or by 0.3 for an early metal's d and 0.7 for a metal's p."}, "notes": ["Our DFT code projects the states on free atoms' orbitals, made orthogonal by Löwdin's method, and our own script averages over energy, so counts and shares are approximate.", "A shell's centre is the mean energy of the middle 80% of its filled states, over all its element's atoms, and its marks are the means around their 10% and 90% points. Its count includes its share of the bonds, so a formally empty shell has one too.", "r²SCAN puts Gd's filled 4f states about 3 eV too high, and its empty ones too low.", "Energies are from the Fermi level, and states are counted down to −12 eV, or −17 for Gd 5d and Si 3p. A shell may have gaps between its marks, so its centre is a mean and needn't be a level. Weight in a distant band can pull a mark far out, and the centre too.", "Densities of states are of both spins, and are converged to about 5%, except beside narrow peaks and in dips. Those at the Fermi level are averaged over about 0.1 eV, so beside a steep edge they take in its tail.", "The rest of the states lies in shells that aren't named, such as most elements' outer s, or in no orbital, as between the atoms. Most metals' empty p shells aren't projected on, so their neighbours' counts and shares take in part of that weight.", "The d shell of Gd is wide enough to take in part of the neighbours' states, so its weight in the filled states and at the Fermi level can be too high.", "These states are calculated without spin–orbit coupling, which would split Gd 4f.", "The remaining notes are on the crystal's structure and ground state.", "r²SCAN can choose the wrong magnetic order in a metal."], "caution": "The crystal's structure or ground state is in some doubt; see the notes after the results.", "values": {"filled_shells": {"Gd 5d": {"electrons_per_atom": 2.3, "centre_eV": -3.26, "lower_mark_eV": -7.6, "upper_mark_eV": -0.6}, "Gd 4f": {"electrons_per_atom": 7.1, "centre_eV": -5.21, "lower_mark_eV": -5.3, "upper_mark_eV": -5.1}, "Ni 3d": {"electrons_per_atom": 8.9, "centre_eV": -2.27, "lower_mark_eV": -4.0, "upper_mark_eV": -1.2}, "Si 3p": {"electrons_per_atom": 3.1, "centre_eV": -3.71, "lower_mark_eV": -6.0, "upper_mark_eV": -1.0}, "H 1s": {"electrons_per_atom": 1.2, "centre_eV": -6.26, "lower_mark_eV": -7.2, "upper_mark_eV": -2.9}}, "states_at_the_fermi_level_per_eV_per_atom": 0.31, "mean_states_per_eV_per_atom_in_ranges_from_the_fermi_level": {"−1.5 to 0 eV": 0.66, "−0.3 to 0 eV": 0.31, "0 to 0.3 eV": 0.34, "0 to 1.5 eV": 0.39}, "shares_at_the_fermi_level_percent": {"Ni 3d": 42, "Gd 5d": 25, "Si 3p": 20, "Gd 4f": 2, "H 1s": 1, "the rest": 9}, "states_at_the_fermi_level_per_eV_per_atom_of_its_element": {"Gd 5d": 0.4, "Gd 4f": 0.025, "Ni 3d": 0.33, "Si 3p": 0.32, "H 1s": 0.021}}, "structure": {"cell": {"a": 3.753, "b": 10.21, "c": 6.615}, "sites": [["Gd", "4c", 0, 0.4376, 0.25], ["Ni", "8f", 0, 0.1678, 0.0581], ["Si", "4c", 0, 0.7201, 0.25], ["H", "4a", 0, 0, 0]], "relaxed_in": "r²SCAN", "starting_structure": "a guess, made by putting other elements into another crystal's structure, and relaxing or resizing it with learned potentials"}, "ground_state": {"method": "r²SCAN", "program": "our DFT code", "energy_above_hull_meV_per_atom": 0, "magnetic_order": "antiferromagnetic", "kind_of_order_is_decided_in_this_method": false}, "notes_on_the_results": {"notes": ["Within 1.5 eV of the Fermi level the density of states, per eV and atom and averaged over about 0.1 eV, is highest (2.18) at the lower end of that range. Within 1.5 eV of the Fermi level it is lowest (0.28) at +0.95 eV.", "The remaining notes are on the crystal's structure and ground state.", "The magnetic order is undecided, since the lowest states are too close to rank with confidence."]}, "run_times": {"this_property": ["Our DFT code, r²SCAN single point with density of states (20 atoms, 240 k-points, 1,260-point k-mesh for the density of states, spin-polarised): 3.3 min on 16 vCPUs (Intel Xeon)."]}}